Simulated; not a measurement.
{"film": "amorphous InGaZnO₄ of low density (5.53 g/cm³)", "defect": "one added F", "series": "Added F atoms in amorphous InGaZnO₄ of low density (5.53 g/cm³), from site to site", "method": "Plane-wave PAW DFT in our DFT code, at the one k-point (¼, ¼, ¼) and at the film's own fixed lattice. r²SCAN found the structures, with the middle of a smooth cutoff at 330 eV in the searches and then at 540 eV. HSE06, DD-PBE0 and HISS are single points at those structures, at 510 eV. DD-PBE0 has 1/ε∞ = 0.292 of exact exchange, by the film's calculated ε∞, and HISS is a double range-separated hybrid. An even number of electrons was relaxed without spin, and then tested for a lower magnetic state in r²SCAN, but not in the hybrids. \"HSE06, relaxed\" is no single point, but has each structure converged again in HSE06. At each charge DFT relaxed starting structures about the site. Where a first round of those gave a form of the wanted sort, with an even number of electrons, a learned potential proposed more. The lowest form of that sort was taken, which needn't be the lowest in the cell. Where hops were searched, it then settled, step by step, into any lower minimum that it reaches with its charge kept, either over less than 0.2 eV or, if that minimum is no hop away, by a way no higher than its lowest hop. The film wasn't annealed about it. Only the ion F⁻ was searched, between the film's atoms or in the place of an O that it pushes out. The first starts lay within about 3.5 Å of the chosen O, and were followed wherever they relaxed to. A hop moves the defect by over 1.5 Å, or changes which anions are bonded to each other. It keeps its charge all the way, and in r²SCAN has a barrier back of at least 0.15 eV. Ways on which the charge leaves for a band weren't aimed at, and don't count. A move of under 2.5 Å counts only if the ion both loses a metal and gains one. Changing places with an O was hardly searched. A hop may only cross the void that it's in, and leaving that can take several times as much, so the lowest doesn't show how mobile it is. A hop's barrier is r²SCAN's highest saddle over the start, with no zero-point energy or correction for images. Where it has several, those within 0.1 eV of that one were tested too, and some lower ones, as where its prefactor is large. Its rate adds the waiting time over any of them that lengthens the wait by a quarter or more in some method. An untested one may still be the slowest. A rate is along that one way, and counts no time in any minimum but the start. A hop's end may fall further. A single hop may be undone, so these aren't the activation energies of diffusion. Climbing-image nudged elastic bands (NEBs) ran towards the likeliest neighbouring minima. A saddle was sought at each hump, and any that converged was relaxed down both sides, until saddles, or NEBs with no hump, joined the two ends, or a few rounds had run. The lowest hops found are given, with each sort of end in turn. Rates are from harmonic transition-state theory with quantum modes and no thermal expansion, times Skodje and Truhlar's tunnelling factor for a parabolic barrier. A prefactor is one saddle's rate divided by exp(−barrier/kT), so it includes the zero-point energy, which the barrier leaves out. Every method's rate has r²SCAN's prefactor, in which any other mode within 15 cm⁻¹ of zero counts as 15. The modes are the whole cell's, at the lower cutoff. Structures and charges are r²SCAN's. A way that was still unjoined after a few rounds of NEBs was dropped, unless those put it under every joined hop, in which case more were run. In, Ga and Zn count as bonded to O, F or N within 2.65, 2.35 and 2.5 Å, and to Cl within 0.35 more. Two anions are bonded within 2.1 Å, or 2.3 with Cl. A metal's count of O leaves out an added O₂. Its bond to O is broken or made if it passes that length by 0.15 Å on both sides.", "film's_making": "The film is modelled by 8 cubic, periodic and stoichiometric cells of 168 atoms, with no surface and no hydrogen of their own. A learned potential cooled each from a melt, at 10 K/ps from 1,900 to 700 K, in a swollen box that it then released, which left it less dense, with wider voids. r²SCAN relaxed the cells to zero pressure, though a cube keeps a shear stress of about 1 GPa, and aged them: it put a vacancy (neutral, and +2) or a proton at each O, or a hydride beside each metal atom, relaxed, undid that and relaxed again, and kept any form that was over 0.04 eV lower with no O–O or metal–metal bond. A wider search can still find lower ones. A sputtered or ALD film isn't made so, and its structure may differ.", "known_errors": "At 14 sites of seven such defects in two compositions, r²SCAN's search was repeated with about twice the starts and paths. Two, of F and Cl in an O's place, found lower starts and hadn't ended. Of the others' 14 lowest barriers, eight stayed within 0.05 eV, and six fell, by 3 to 23%, so a lower hop is often missed. Converged again in cells four times as large, in r²SCAN at the lower cutoff, 13 barriers moved by 0.06 eV (root mean square; 4% of their mean), and one of them by about 20%. Another, which moves 26 atoms, didn't converge there. At the same structures, 94 r²SCAN barriers, none of them O₂'s, differed in VASP by 0.05 eV (root mean square; 4% of their mean), and the oxide ion's by 9%. Against the RPA at the same structures, 131 barriers of F, Cl, N₂ and the oxide ion differed by 8% in r²SCAN, 4% in HSE06, 5% in DD-PBE0 and 14% in HISS (root mean squares, over their mean of 1.3 eV). These defects' prefactors weren't tested, and nor was the harmonic approximation.", "lab_check": "We know of no measured barrier or rate that is surely this defect's, so these values are unchecked.", "cell": {"atoms": "In24 Ga24 Zn24 O96", "side_Å": 12.94, "film's_density_g/cm³": 5.53}, "site": "cell 2, site 116, an O that was chosen at random, apart from its cell's others", "charges": [{"charge": "−1", "start": {"it_is": "a fluoride ion", "its_anions": [{"atom": "F", "its_metals_(and_how_many_O_each_has)": "Zn at 1.99 Å (4 O), In at 2.22 Å (5 O), Zn at 2.25 Å (5 O), In at 2.52 Å (5 O)", "Bader_charge_e": -0.8}]}, "search": "21 relaxations at neighbouring places, 29 NEBs and 25 saddles, some of which may be the same", "hops": [{"hop": "F moves to another place", "its_move_Å": 3.03, "its_metals": {"kept": "In", "lost": "InZn2", "gained": "In"}, "saddles_on_the_way": 1, "film's_change": {"furthest_move": "F by 3.03 Å", "move_over_0.5_Å": "1 F"}, "saddle": {"its_unstable_mode_moves_most": "F", "its_anions": [{"atom": "F", "its_metals_(and_how_many_O_each_has)": "Zn at 1.97 Å (4 O), In at 2.16 Å (5 O)", "Bader_charge_e": -0.81}], "atoms_within_3.5_Å_of_the_moving_F_xyz": "F 0.00 0.00 0.00; Zn 1.87 0.48 -0.40; In -0.89 1.86 0.64; O -1.02 -2.22 0.51; O 1.07 2.26 -0.23; O -2.13 0.24 1.32; Zn -0.87 -1.25 2.13; O 1.40 0.48 -2.32; Ga -2.45 -1.28 -0.26; O 2.31 -1.49 -0.55; Zn 0.95 -1.45 -2.45; In 0.92 -3.01 0.18; O -1.39 2.76 -1.20; O -2.97 0.03 -1.59; In 0.22 2.16 -2.58", "imaginary_wavenumber_cm⁻¹": 127}, "end": {"it_is": "a fluoride ion", "its_anions": [{"atom": "F", "its_metals_(and_how_many_O_each_has)": "In at 2.21 Å (6 O), In at 2.35 Å (5 O)", "Bader_charge_e": -0.81}]}, "end_over_the_start_eV": {"r²SCAN": 0.74, "HSE06": 0.77, "DD-PBE0": 0.78, "HISS": 0.78, "HSE06, relaxed": 0.74}, "barrier_eV": {"r²SCAN": 1.21, "HSE06": 1.16, "DD-PBE0": 1.15, "HISS": 1.1, "HSE06, relaxed": 1.16}, "barrier's_range_across_methods": {"eV": 0.11, "percent_of_their_mean": 9}, "zero-point_change_eV": 0.04, "rates": {"100 °C": {"prefactor_THz": 1.7, "log10_of_the_rate_per_second": {"r²SCAN": -4.1, "HSE06": -3.5, "DD-PBE0": -3.3, "HISS": -2.7, "HSE06, relaxed": -3.5}, "range_in_decades": 1.4}, "250 °C": {"prefactor_THz": 2.1, "log10_of_the_rate_per_second": {"r²SCAN": 0.7, "HSE06": 1.1, "DD-PBE0": 1.2, "HISS": 1.7, "HSE06, relaxed": 1.1}, "range_in_decades": 1.0}, "400 °C": {"prefactor_THz": 2.3, "log10_of_the_rate_per_second": {"r²SCAN": 3.3, "HSE06": 3.7, "DD-PBE0": 3.7, "HISS": 4.1, "HSE06, relaxed": 3.7}, "range_in_decades": 0.8}}}, {"hop": "F moves to another place", "its_move_Å": 3.1, "its_metals": {"kept": "Zn", "lost": "In2Zn", "gained": "In"}, "saddles_on_the_way": 2, "film's_change": {"furthest_move": "F by 3.10 Å", "move_over_0.5_Å": "1 F, 3 O and 3 Zn", "bonds_broken": "1 In–O and 3 Zn–O", "bonds_made": "2 In–O and 4 Zn–O"}, "saddle": {"its_unstable_mode_moves_most": "F", "its_anions": [{"atom": "F", "its_metals_(and_how_many_O_each_has)": "Zn at 1.96 Å (4 O), Zn at 2.10 Å (4 O), In at 2.43 Å (5 O)", "Bader_charge_e": -0.8}], "atoms_within_3.5_Å_of_the_moving_F_xyz": "F 0.00 0.00 0.00; Zn -1.45 -0.37 1.26; Zn 1.33 1.04 -1.24; In 0.76 -2.22 -0.61; O 0.17 -2.01 1.55; O 2.10 -0.77 -1.27; O -1.55 0.77 -1.91; O -2.72 0.98 0.46; In -1.51 2.49 -0.38; O -0.65 0.58 2.82; Zn -0.41 -0.43 -2.94; O 0.46 2.78 -1.12; O 2.08 0.40 2.40; In 0.80 2.11 2.51; O 0.81 1.13 -3.19", "imaginary_wavenumber_cm⁻¹": 88}, "end": {"it_is": "a fluoride ion", "its_anions": [{"atom": "F", "its_metals_(and_how_many_O_each_has)": "Zn at 1.94 Å (4 O), In at 2.15 Å (5 O)", "Bader_charge_e": -0.78}]}, "end_over_the_start_eV": {"r²SCAN": 0.98, "HSE06": 1.0, "DD-PBE0": 0.99, "HISS": 0.93, "HSE06, relaxed": 1.0}, "barrier_eV": {"r²SCAN": 1.35, "HSE06": 1.39, "DD-PBE0": 1.4, "HISS": 1.39, "HSE06, relaxed": 1.38}, "barrier's_range_across_methods": {"eV": 0.06, "percent_of_their_mean": 4}, "zero-point_change_eV": 0.0, "rates": {"100 °C": {"prefactor_THz": 21.0, "log10_of_the_rate_per_second": {"r²SCAN": -4.9, "HSE06": -5.5, "DD-PBE0": -5.6, "HISS": -5.5, "HSE06, relaxed": -5.4}, "range_in_decades": 0.7}, "250 °C": {"prefactor_THz": 22.0, "log10_of_the_rate_per_second": {"r²SCAN": 0.4, "HSE06": -0.1, "DD-PBE0": -0.1, "HISS": -0.1, "HSE06, relaxed": 0.0}, "range_in_decades": 0.5}, "400 °C": {"prefactor_THz": 23.0, "log10_of_the_rate_per_second": {"r²SCAN": 3.3, "HSE06": 2.9, "DD-PBE0": 2.9, "HISS": 2.9, "HSE06, relaxed": 3.0}, "range_in_decades": 0.4}}}], "barriers_of_the_other_hops_that_were_found,_in_r²SCAN_at_the_lower_cutoff_eV": [2.12, 2.41, 2.42]}], "note_on_the_runs": "A run of rough relaxations has up to four, with the time of all and the steps of the longest.", "run_times": ["rough r²SCAN relaxations of a search, in our DFT code, 6 runs (169 atoms): 189 to 1,144 s each on 4 vCPUs (AMD EPYC, Intel Xeon).", "rough r²SCAN bands, with their saddles and descents, in our DFT code, 29 runs (169 atoms): 223 to 9,404 s each on 4 vCPUs (AMD EPYC, Intel Xeon).", "r²SCAN saddle search and single point, in our DFT code, 2 runs (169 atoms): 520 to 601 s each on 8 vCPUs (Intel Xeon).", "single points in HSE06, DD-PBE0, HISS, with the search for lower states, in our DFT code, 4 runs (169 atoms): 42 to 61 s each on one H100.", "HSE06 saddle search and single point, in our DFT code, 2 runs (169 atoms): 34 s each on one H100.", "r²SCAN relaxation and single point, in our DFT code, 2 runs (169 atoms): 325 to 566 s each on 8 vCPUs (Intel Xeon).", "HSE06 relaxation and single point, in our DFT code, 2 runs (169 atoms): 29 to 32 s each on one H100.", "the whole cell's rough r²SCAN force constants, by finite differences, in our DFT code, 3 runs (169 atoms): 208 to 225 s each on one H100."]}